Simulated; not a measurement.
{"material": "Fddd SrN₆(113) on F-43m InAs(110)", "family": "junctions of semiconductors and insulators", "design": {"substrate": "InAs", "film": "SrN6", "fit": 1}, "method": "One abrupt interface between two stoichiometric slabs in vacuum, at 0 K, with the film strained to the substrate. Indices are on the axes of each space group's standard setting. Each crystal was relaxed beforehand in r²SCAN+rVV10 in VASP. The learned potential PET-MAD ranked its faces and endings, and with D3 chose the arrangement, and but for magnetic metals and some other magnets set the film's thinning and inner displacements and each slab's far face, which DFT holds as they are. r²SCAN+rVV10 in our DFT code (PAW, 480 eV, dipole correction) relaxed up to 6 Å on each side of the interface, and the same atoms of each slab alone, for up to three pairs of endings. The values are those of the pair with the highest work of separation less the cost of its two cuts, which is the potential's less what the bare slabs gain in DFT. Band edges are those of the unstrained bulk crystals in HSE06, plus any spin–orbit shift from r²SCAN in VASP, lined up by the atoms' potentials in each slab's middle, and followed to the interface along any field there.", "check_against_measurements": {"summary": "The valence offsets were compared with published measurements on 103 pairs, whatever face was measured, and the conduction offsets on 40, many of them derived from measured gaps. They were 0.91 and 0.93 eV off (root mean square). Half of the valence offsets were within 0.38 eV, but 19 missed by over 1 eV, and the worst by 3.9 eV. Sorted afterwards, those with a face that is said to be made neutral by a partly filled plane, or with a warning of a field, did no better than predicting no change, and those with a gap of over 6 eV were about 1.2 eV off. The work and the dipole are unchecked. About a fifth of the library was added after this comparison: most of its magnets, ordered alloys and semimetals, every crystal of over 24 atoms, and those with Pr, Nd or a noble gas.", "properties": {"valence offset": {"bar": "missed, with a mean error in a change of 0.92 eV, against a bar of 0.35 and 1.76 for predicting no change", "least_change_taken_as_resolved": "0.95 eV"}, "conduction offset": {"bar": "missed, with a mean error in a change of 0.70 eV, against a bar of 0.35 and 1.42 for predicting no change", "least_change_taken_as_resolved": "0.95 eV"}}}, "known_limit": "Our DFT code often warns that a k-mesh, which is shifted off Γ, lacks the crystal's symmetry. For 107 bulk crystals with that warning, the HSE06 gaps were within 0.1 eV of VASP's. Its effect on the slabs is untested.", "warnings": ["Nothing tests how far the two crystals would react in time, or whether this interface could be grown. Other faces, endings or oxygen contents can give very different values."], "caution": "Some of these results are doubtful; see the notes after them.", "substrate": {"formula": "InAs", "space_group": "F-43m", "lattice_lengths_A": [6.088, 6.088, 6.088], "face": "(110)", "cells_in_the_ending": 1, "outer_planes_before_relaxing": "InAs, InAs at 2.2 Å", "on_the_relaxed_bare_face": "each element's outermost atom lies at a depth of 0.0 Å for As and 0.7 Å for In", "hse06_gap_eV": 0.29, "r2scan_rvv10_gap_without_spin_orbit_coupling_eV": 0.12, "spin_orbit_coupling_included": true, "bare_ionisation_energy_eV": 5.13, "bare_electron_affinity_eV": 4.84}, "film": {"formula": "SrN6", "space_group": "Fddd", "lattice_lengths_A": [6.105, 11.567, 11.611], "face": "(113)", "cells_in_the_ending": 1, "outer_planes_before_relaxing": "N₂, SrN₃ at 0.5 Å, N₂ at 1.0 Å, SrN₃ at 1.6 Å", "on_the_relaxed_bare_face": "each element's outermost atom lies at a depth of 0.0 Å for N and 0.7 Å for Sr", "note": "The lattice lengths are the unstrained crystal's, and the bare levels the strained film's.", "hse06_gap_eV": 4.91, "r2scan_rvv10_gap_without_spin_orbit_coupling_eV": 4.04, "spin_orbit_coupling_included": true, "bare_ionisation_energy_eV": 6.49, "bare_electron_affinity_eV": 1.58}, "fit": "2 cells of SrN₆(113) on 5 of InAs(110), with [21-1] along [1-11], in 131.0 Å² and 278 atoms; the film is strained by +3.9% and −3.2% in the plane and +0.2% along its normal", "values": {"valence_offset_eV": -2.24, "conduction_offset_eV": 2.38, "work_of_separation_J_per_m2": 0.38, "shortest_distance_across_A": 2.45, "interface_dipole_eV": -0.88, "alignment": "straddling (type I), with the lower conduction edge in InAs and the higher valence edge in InAs"}, "standard_errors": {}, "definitions": {"valence_offset_eV": "The film's valence edge less the substrate's.", "conduction_offset_eV": "The film's conduction edge less the substrate's.", "work_of_separation_J_per_m2": "The energy to part the interface into two relaxed slabs, with the film still strained.", "shortest_distance_across_A": "The shortest distance between an atom of the substrate and one of the film.", "interface_dipole_eV": "How far joining raises the film's levels against the substrate's, from where a common vacuum level puts them."}, "search": ["the learned potential PET-MAD, with D3's dispersion, relaxed 32 placings, and has a work of separation of 0.37 J/m² for this one", "InAs ends, before relaxing and in one cell of its face, in InAs, InAs at 2.2 Å", "SrN₆ ends, before relaxing and in one cell of its face, in N₂, SrN₃ at 0.5 Å, N₂ at 1.0 Å, SrN₃ at 1.6 Å"], "other_endings": [], "bonding": "shortest distance across 2.45 Å (N–In, the film's atom first); contacts within 1.17 times their covalent radii and 0.7 Å of both atoms' shortest: N–In 1.5 per nm² at 2.45–2.49 Å, Sr–As 2.3 per nm² at 3.28–3.38 Å", "structure": {"cell_A": [[-8.609, 6.088, 0.0], [-4.305, -12.175, 0.0], [0.0, 0.0, 56.0]], "symbols": "In As In As In As In As In As In As In As In As In As In As In As In As In As In As In As In As In As In As In As In As In As In As In As In As In As In As In As In As In As In As In As In As In As In As In As In As In As In As In As In As In As In As In As In As In As In As In As In As In As In As In As In As In As In As In As N N N N N Sr N N Sr N N N N N N N N N N Sr N N Sr N N N N N N N N N N Sr N N Sr N N N N N N N N N N Sr N N Sr N N N N N N N N N N Sr N N Sr N N N N N N N N N N Sr N N Sr N N N N N N N N N N Sr N N Sr N N N N N N N N N N Sr N N Sr N N N N N N N N N N Sr N N Sr N N N N N N N N N N Sr N N Sr N N N N N N N N N N Sr N N Sr N N N N N N N N N N Sr N N Sr N N N N N", "substrate_atoms": 110, "positions_from_the_learned_potential_A": [[-8.61, -5.65, 7.95], [-6.45, -4.37, 7.22], [-6.45, -3.05, 9.53], [-8.6, -1.53, 9.65], [-8.61, -6.07, 11.8], [-6.45, -4.53, 11.74], [-6.46, -3.04, 13.92], [-8.61, -1.52, 13.92], [-4.3, -0.0, 16.07], [-6.46, -4.57, 16.07], [-6.46, -3.04, 18.22], [-4.3, -1.52, 18.22], [-8.61, -6.09, 20.38], [-6.46, -4.57, 20.38], [-6.46, -3.04, 22.53], [-8.61, -1.52, 22.53], [-8.65, -6.09, 24.67], [-6.49, -4.58, 24.67], [-6.51, -3.15, 26.89], [-8.61, -1.58, 26.72], [-8.75, -5.69, 28.58], [-6.59, -4.33, 29.24], [-8.61, 0.43, 7.95], [-6.45, 1.72, 7.22], [-6.45, 3.03, 9.53], [-8.6, 4.55, 9.65], [-8.61, 0.02, 11.8], [-6.45, 1.55, 11.74], [-6.46, 3.04, 13.92], [-8.61, 4.57, 13.92], [-8.61, -6.09, 16.07], [-6.46, 1.52, 16.07], [-6.46, 3.04, 18.22], [-8.61, -7.61, 18.22], [-8.61, 0.0, 20.38], [-6.46, 1.52, 20.38], [-6.46, 3.04, 22.53], [-8.61, 4.57, 22.53], [-8.57, 0.03, 24.65], [-6.42, 1.55, 24.72], [-6.46, 3.0, 26.97], [-8.6, 4.51, 26.72], [-8.5, 0.09, 28.71], [-6.39, 1.55, 29.2], [-4.3, -5.65, 7.95], [-2.15, -4.37, 7.22], [-2.14, -3.05, 9.53], [-4.3, -1.53, 9.65], [-4.3, -6.07, 11.8], [-2.15, -4.53, 11.74], [-2.15, -3.04, 13.92], [-4.3, -1.52, 13.92], [-0.0, -0.0, 16.07], [-2.15, -4.57, 16.07], [-2.15, -3.04, 18.22], [-8.61, 4.57, 18.22], [-4.3, -6.09, 20.38], [-2.15, -4.57, 20.38], [-2.15, -3.04, 22.53], [-4.3, -1.52, 22.53], [-4.33, -6.09, 24.7], [-2.15, -4.6, 24.65], [-2.09, -3.18, 26.87], [-4.29, -1.7, 26.74], [-4.32, -5.61, 28.91], [-1.96, -4.45, 29.15], [-4.3, 0.43, 7.95], [-6.45, -10.45, 7.22], [-6.45, -9.14, 9.53], [-8.6, -7.62, 9.65], [-4.3, 0.02, 11.8], [-6.45, -10.62, 11.74], [-6.46, -9.13, 13.92], [-8.61, -7.61, 13.92], [-4.3, -6.09, 16.07], [-2.15, 1.52, 16.07], [-6.46, -9.13, 18.22], [-4.3, -7.61, 18.22], [-4.3, 0.0, 20.38], [-2.15, 1.52, 20.38], [-6.46, -9.13, 22.53], [-8.61, -7.61, 22.53], [-4.29, -0.01, 24.67], [-6.47, -10.6, 24.72], [-6.45, -9.12, 26.95], [-8.64, -7.62, 26.82], [-4.25, 0.28, 28.41], [-6.47, -10.57, 29.16], [-4.3, -11.74, 7.95], [-10.76, -4.37, 7.22], [-10.75, -3.05, 9.53], [-4.3, -7.62, 9.65], [-4.3, -12.15, 11.8], [-10.76, -4.53, 11.74], [-10.76, -3.04, 13.92], [-4.3, -7.61, 13.92], [-8.61, -0.0, 16.07], [-10.76, -4.57, 16.07], [-10.76, -3.04, 18.22], [-8.61, -1.52, 18.22], [0.0, 0.0, 20.38], [-10.76, -4.57, 20.38], [-10.76, -3.04, 22.53], [-4.3, -7.61, 22.53], [-4.32, -12.15, 24.64], [-10.78, -4.52, 24.69], [-10.87, -2.92, 26.78], [-4.38, -7.47, 26.94], [-4.3, -11.89, 28.54], [-10.88, -4.22, 29.02], [-1.26, 0.71, 48.78], [-2.7, -4.46, 48.74], [-6.85, -0.51, 48.13], [-5.6, 2.26, 48.45], [-1.95, -3.54, 48.7], [-8.09, 1.79, 48.0], [-5.97, -1.17, 47.75], [-4.81, 1.71, 47.79], [-2.57, -1.1, 47.44], [-8.49, 4.28, 47.26], [-5.08, -1.85, 47.38], [-4.03, 1.16, 47.11], [-7.9, 5.24, 46.96], [-9.49, 0.13, 46.63], [-7.04, 1.77, 45.63], [-6.34, 2.69, 45.44], [-1.74, 0.23, 45.23], [-2.61, -2.85, 45.45], [-5.63, 3.6, 45.29], [-7.35, -9.5, 45.14], [-0.9, -0.31, 44.63], [-1.86, -3.37, 44.72], [-8.24, -0.07, 44.23], [-5.45, -0.89, 44.23], [-8.67, 5.21, 44.05], [-9.73, 2.2, 43.97], [-4.94, 0.09, 43.87], [-4.52, 1.12, 43.48], [-3.99, -3.56, 42.68], [-3.56, -2.54, 42.29], [-7.3, 1.44, 42.17], [-10.47, -7.73, 42.16], [-3.08, -1.54, 41.93], [-8.79, 3.64, 41.9], [-6.61, 0.76, 41.48], [-5.46, 3.78, 41.5], [-3.26, 0.89, 41.1], [-0.35, -0.0, 41.1], [-5.89, 0.08, 40.85], [-4.76, 3.1, 40.84], [-4.18, -11.18, 40.72], [-1.62, -4.07, 40.33], [-7.54, 3.42, 39.53], [-7.11, 4.44, 39.14], [-6.55, -9.84, 39.02], [-3.26, -0.75, 39.01], [-10.94, -6.73, 38.78], [-5.89, -1.54, 38.75], [-5.86, -10.51, 38.33], [-2.55, -1.41, 38.35], [-8.97, 1.79, 37.95], [-6.05, 0.9, 37.95], [-5.14, -11.19, 37.7], [-1.85, -2.08, 37.69], [-5.58, 1.9, 37.57], [-5.17, 2.92, 37.18], [-4.63, -1.76, 36.38], [-4.11, -0.77, 36.04], [-8.03, 3.2, 35.84], [-9.07, 0.21, 35.81], [-3.53, 0.2, 35.74], [-0.87, -0.6, 35.61], [-7.3, 2.7, 35.08], [-8.25, -0.38, 35.22], [-3.93, 2.73, 34.78], [-5.6, -10.3, 34.64], [-6.54, 2.2, 34.34], [-7.44, -0.95, 34.6], [-2.77, -3.33, 34.38], [-2.1, -2.4, 34.14], [-8.27, 5.28, 33.22], [-11.92, -5.98, 32.9], [-5.43, -1.93, 32.68], [-4.12, 1.15, 32.64], [-9.14, 1.25, 32.56], [-6.58, 0.37, 32.44], [-4.56, -2.43, 32.04], [-3.23, 0.48, 32.25], [-1.18, -2.4, 31.66], [-7.73, 4.76, 30.26], [-3.71, -2.93, 31.44], [-2.37, -0.18, 31.84], [-10.89, -7.26, 30.41], [-9.74, -7.07, 30.54], [-3.41, -5.38, 48.78], [-4.85, -10.55, 48.74], [-9.0, -6.6, 48.13], [-7.76, -3.83, 48.45], [-4.1, -9.63, 48.7], [-10.24, -4.29, 48.0], [-8.12, -7.26, 47.75], [-6.97, -4.38, 47.79], [-4.73, -7.19, 47.44], [-10.64, -1.81, 47.26], [-7.23, -7.94, 47.38], [-6.18, -4.93, 47.11], [-10.05, -0.85, 46.96], [-11.65, -5.96, 46.63], [-9.19, -4.32, 45.63], [-8.5, -3.39, 45.44], [-3.9, -5.86, 45.23], [-4.76, -8.94, 45.45], [-7.78, -2.48, 45.29], [-5.2, -3.41, 45.14], [-3.06, -6.4, 44.63], [-4.01, -9.46, 44.72], [-10.39, -6.16, 44.23], [-7.61, -6.98, 44.23], [-10.82, -0.88, 44.05], [-11.88, -3.88, 43.97], [-7.09, -5.99, 43.87], [-6.68, -4.97, 43.48], [-6.14, -9.65, 42.68], [-5.71, -8.63, 42.29], [-9.45, -4.65, 42.17], [-8.32, -1.65, 42.16], [-5.24, -7.63, 41.93], [-10.94, -2.45, 41.9], [-8.76, -5.32, 41.48], [-7.61, -2.31, 41.5], [-5.42, -5.19, 41.1], [-2.5, -6.09, 41.1], [-8.04, -6.01, 40.85], [-6.91, -2.99, 40.84], [-2.03, -5.09, 40.72], [-3.77, -10.16, 40.33], [-9.69, -2.66, 39.53], [-9.26, -1.64, 39.14], [-4.4, -3.75, 39.02], [-5.41, -6.83, 39.01], [-8.79, -0.64, 38.78], [-8.04, -7.63, 38.75], [-3.71, -4.42, 38.33], [-4.7, -7.5, 38.35], [-11.12, -4.29, 37.95], [-8.2, -5.19, 37.95], [-2.98, -5.11, 37.7], [-4.0, -8.17, 37.69], [-7.74, -4.19, 37.57], [-7.32, -3.17, 37.18], [-6.79, -7.85, 36.38], [-6.24, -6.87, 36.04], [-10.11, -2.89, 35.86], [-11.19, -5.9, 35.83], [-5.65, -5.91, 35.74], [-3.0, -6.67, 35.6], [-9.34, -3.45, 35.18], [-10.36, -6.47, 35.24], [-6.02, -3.39, 34.82], [-3.46, -4.25, 34.58], [-8.56, -4.03, 34.52], [-9.54, -7.03, 34.62], [-4.85, -9.43, 34.45], [-4.11, -8.55, 34.21], [-10.47, -0.61, 33.05], [-9.82, 0.32, 32.79], [-7.32, -7.99, 32.72], [-5.9, -5.19, 32.55], [-11.23, -5.09, 32.6], [-8.56, -5.69, 32.51], [-6.43, -8.56, 32.2], [-5.16, -5.78, 31.88], [-11.66, -2.61, 31.79], [-8.96, -3.14, 31.56], [-5.56, -9.14, 31.71], [-4.43, -6.39, 31.18], [-8.52, -2.15, 31.13], [-8.09, -1.13, 30.73]], "relaxed_positions_A": [[-8.61, -5.65, 7.95], [-6.45, -4.37, 7.22], [-6.45, -3.05, 9.53], [-8.6, -1.53, 9.65], [-8.61, -6.07, 11.8], [-6.45, -4.53, 11.74], [-6.46, -3.04, 13.92], [-8.61, -1.52, 13.92], [-4.3, 0.0, 16.07], [-6.46, -4.57, 16.07], [-6.46, -3.04, 18.22], [-4.3, -1.52, 18.22], [-8.61, -6.09, 20.38], [-6.46, -4.57, 20.38], [-6.46, -3.04, 22.53], [-8.61, -1.52, 22.53], [-8.64, -6.09, 24.66], [-6.48, -4.58, 24.68], [-6.5, -3.14, 26.89], [-8.6, -1.57, 26.73], [-8.71, -5.69, 28.57], [-6.59, -4.3, 29.27], [-8.61, 0.43, 7.95], [-6.45, 1.72, 7.22], [-6.45, 3.03, 9.53], [-8.6, 4.55, 9.65], [-8.61, 0.02, 11.8], [-6.45, 1.55, 11.74], [-6.46, 3.04, 13.92], [-8.61, 4.57, 13.92], [-8.61, -6.09, 16.07], [-6.46, 1.52, 16.07], [-6.46, 3.04, 18.22], [-8.61, -7.61, 18.22], [-8.61, 0.0, 20.38], [-6.46, 1.52, 20.38], [-6.46, 3.04, 22.53], [-8.61, 4.57, 22.53], [-8.58, 0.03, 24.64], [-6.43, 1.55, 24.73], [-6.47, 3.01, 26.96], [-8.61, 4.54, 26.76], [-8.51, 0.12, 28.68], [-6.41, 1.59, 29.23], [-4.3, -5.65, 7.95], [-2.15, -4.37, 7.22], [-2.14, -3.05, 9.53], [-4.3, -1.53, 9.65], [-4.3, -6.07, 11.8], [-2.15, -4.53, 11.74], [-2.15, -3.04, 13.92], [-4.3, -1.52, 13.92], [0.0, 0.0, 16.07], [-2.15, -4.57, 16.07], [-2.15, -3.04, 18.22], [-8.61, 4.57, 18.22], [-4.3, -6.09, 20.38], [-2.15, -4.57, 20.38], [-2.15, -3.04, 22.53], [-4.3, -1.52, 22.53], [-4.33, -6.1, 24.7], [-2.16, -4.58, 24.68], [-2.09, -3.15, 26.9], [-4.3, -1.67, 26.78], [-4.35, -5.61, 28.88], [-1.99, -4.46, 29.18], [-4.3, 0.43, 7.95], [-6.45, -10.45, 7.22], [-6.45, -9.14, 9.53], [-8.6, -7.62, 9.65], [-4.3, 0.02, 11.8], [-6.45, -10.62, 11.74], [-6.46, -9.13, 13.92], [-8.61, -7.61, 13.92], [-4.3, -6.09, 16.07], [-2.15, 1.52, 16.07], [-6.46, -9.13, 18.22], [-4.3, -7.61, 18.22], [-4.3, 0.0, 20.38], [-2.15, 1.52, 20.38], [-6.46, -9.13, 22.53], [-8.61, -7.61, 22.53], [-4.29, -0.01, 24.68], [-6.47, -10.61, 24.72], [-6.45, -9.14, 26.95], [-8.63, -7.62, 26.82], [-4.27, 0.3, 28.44], [-6.5, -10.54, 29.18], [-4.3, -11.74, 7.95], [-10.76, -4.37, 7.22], [-10.75, -3.05, 9.53], [-4.3, -7.62, 9.65], [-4.3, -12.15, 11.8], [-10.76, -4.53, 11.74], [-10.76, -3.04, 13.92], [-4.3, -7.61, 13.92], [-8.61, 0.0, 16.07], [-10.76, -4.57, 16.07], [-10.76, -3.04, 18.22], [-8.61, -1.52, 18.22], [0.0, 0.0, 20.38], [-10.76, -4.57, 20.38], [-10.76, -3.04, 22.53], [-4.3, -7.61, 22.53], [-4.33, -12.16, 24.64], [-10.79, -4.54, 24.68], [-10.85, -2.94, 26.79], [-4.37, -7.49, 26.95], [-4.31, -11.84, 28.56], [-10.84, -4.24, 29.05], [-1.22, 0.74, 48.74], [-2.67, -4.43, 48.69], [-6.82, -0.48, 48.08], [-5.57, 2.29, 48.4], [-1.92, -3.52, 48.66], [-8.06, 1.82, 47.95], [-5.94, -1.15, 47.71], [-4.78, 1.74, 47.74], [-2.54, -1.08, 47.4], [-8.45, 4.31, 47.21], [-5.04, -1.82, 47.33], [-3.99, 1.18, 47.06], [-7.87, 5.27, 46.91], [-9.46, 0.16, 46.58], [-7.01, 1.8, 45.58], [-6.31, 2.72, 45.39], [-1.71, 0.26, 45.18], [-2.57, -2.82, 45.41], [-5.59, 3.63, 45.24], [-7.31, -9.48, 45.09], [-0.87, -0.29, 44.58], [-1.82, -3.34, 44.68], [-8.21, -0.04, 44.18], [-5.42, -0.87, 44.18], [-8.63, 5.23, 44.0], [-9.7, 2.23, 43.93], [-4.9, 0.12, 43.83], [-4.49, 1.14, 43.43], [-3.95, -3.54, 42.63], [-3.52, -2.52, 42.24], [-7.27, 1.47, 42.12], [-10.43, -7.71, 42.11], [-3.05, -1.52, 41.88], [-8.76, 3.67, 41.86], [-6.58, 0.79, 41.44], [-5.42, 3.8, 41.45], [-3.23, 0.92, 41.05], [-0.31, 0.02, 41.05], [-5.85, 0.11, 40.8], [-4.72, 3.13, 40.8], [-4.15, -11.15, 40.68], [-1.58, -4.04, 40.28], [-7.51, 3.45, 39.48], [-7.07, 4.47, 39.09], [-6.51, -9.81, 38.97], [-3.22, -0.72, 38.96], [-10.91, -6.7, 38.73], [-5.85, -1.52, 38.71], [-5.82, -10.49, 38.28], [-2.52, -1.38, 38.3], [-8.93, 1.82, 37.9], [-6.02, 0.92, 37.9], [-5.1, -11.17, 37.65], [-1.82, -2.06, 37.64], [-5.55, 1.92, 37.52], [-5.14, 2.94, 37.13], [-4.6, -1.74, 36.33], [-4.07, -0.74, 36.0], [-7.99, 3.24, 35.84], [-9.04, 0.24, 35.79], [-3.5, 0.24, 35.71], [-0.84, -0.58, 35.56], [-7.28, 2.72, 35.07], [-8.23, -0.37, 35.2], [-3.91, 2.76, 34.74], [-5.57, -10.3, 34.63], [-6.55, 2.2, 34.31], [-7.43, -0.96, 34.58], [-2.74, -3.32, 34.37], [-2.06, -2.4, 34.15], [-8.23, 5.25, 33.21], [-11.91, -5.98, 32.9], [-5.42, -1.9, 32.66], [-4.13, 1.18, 32.65], [-9.14, 1.27, 32.56], [-6.57, 0.4, 32.39], [-4.56, -2.41, 32.03], [-3.24, 0.48, 32.3], [-1.17, -2.41, 31.62], [-7.78, 4.77, 30.25], [-3.72, -2.93, 31.43], [-2.36, -0.19, 31.94], [-10.93, -7.27, 30.44], [-9.79, -7.12, 30.59], [-3.37, -5.35, 48.74], [-4.82, -10.52, 48.69], [-8.97, -6.57, 48.08], [-7.72, -3.8, 48.4], [-4.07, -9.6, 48.66], [-10.21, -4.27, 47.95], [-8.09, -7.23, 47.71], [-6.93, -4.35, 47.74], [-4.69, -7.16, 47.4], [-10.6, -1.78, 47.21], [-7.19, -7.91, 47.33], [-6.14, -4.91, 47.06], [-10.02, -0.82, 46.91], [-11.61, -5.93, 46.58], [-9.16, -4.29, 45.58], [-8.46, -3.37, 45.39], [-3.86, -5.83, 45.18], [-4.73, -8.91, 45.41], [-7.75, -2.46, 45.24], [-5.16, -3.39, 45.09], [-3.02, -6.37, 44.58], [-3.97, -9.43, 44.68], [-10.36, -6.13, 44.18], [-7.57, -6.95, 44.18], [-10.79, -0.85, 44.0], [-11.85, -3.86, 43.93], [-7.06, -5.97, 43.83], [-6.64, -4.94, 43.43], [-6.11, -9.63, 42.63], [-5.67, -8.61, 42.24], [-9.42, -4.62, 42.12], [-8.28, -1.62, 42.11], [-5.2, -7.61, 41.88], [-10.91, -2.42, 41.86], [-8.73, -5.3, 41.44], [-7.57, -2.28, 41.45], [-5.38, -5.17, 41.05], [-2.47, -6.06, 41.05], [-8.01, -5.98, 40.8], [-6.87, -2.96, 40.8], [-2.0, -5.07, 40.68], [-3.74, -10.13, 40.28], [-9.66, -2.64, 39.48], [-9.23, -1.62, 39.09], [-4.36, -3.72, 38.97], [-5.38, -6.81, 38.96], [-8.76, -0.62, 38.73], [-8.01, -7.61, 38.71], [-3.67, -4.4, 38.28], [-4.67, -7.47, 38.3], [-11.09, -4.27, 37.9], [-8.17, -5.16, 37.9], [-2.95, -5.08, 37.65], [-3.97, -8.15, 37.64], [-7.7, -4.17, 37.52], [-7.29, -3.14, 37.13], [-6.75, -7.82, 36.33], [-6.22, -6.83, 36.0], [-10.08, -2.84, 35.83], [-11.16, -5.87, 35.81], [-5.63, -5.86, 35.71], [-2.97, -6.65, 35.57], [-9.34, -3.44, 35.15], [-10.33, -6.46, 35.23], [-6.01, -3.37, 34.76], [-3.44, -4.24, 34.57], [-8.58, -4.04, 34.5], [-9.52, -7.04, 34.62], [-4.81, -9.43, 34.45], [-4.08, -8.54, 34.22], [-10.46, -0.6, 33.05], [-9.82, 0.34, 32.79], [-7.31, -7.95, 32.73], [-5.9, -5.12, 32.58], [-11.25, -5.06, 32.6], [-8.56, -5.68, 32.46], [-6.42, -8.53, 32.21], [-5.15, -5.74, 31.94], [-11.67, -2.58, 31.76], [-8.95, -3.13, 31.61], [-5.56, -9.13, 31.72], [-4.41, -6.36, 31.25], [-8.53, -2.13, 31.18], [-8.12, -1.11, 30.75]], "largest_force_eV_per_A": 0.073}, "notes_on_the_results": {"warnings": ["r²SCAN all but closes InAs's gap, so its edges are less sure.", "In the slab of SrN₆, the elements' potentials have shifted from the bulk's by amounts that differ by 0.25 eV, and their mean places its edges.", "The joined cell has rearranged, moving an atom of N in SrN₆ by 2.7 Å, and another search could end elsewhere.", "In the joined cell, through much of the slab of SrN₆, some distances between neighbours have changed by about 0.3 Å beyond any strain, so it may no longer have the structure that is named."]}, "run_times": ["structure search with the learned potential PET-MAD and D3 (278 atoms): 1,216 s on 16 vCPUs (AMD EPYC).", "r²SCAN+rVV10 potentials and edges of a bulk crystal in our DFT code, 2 runs (2 to 14 atoms): 4 to 7 s each on 16 vCPUs (AMD EPYC).", "HSE06 band edges of a bulk crystal in our DFT code, 2 runs (2 to 14 atoms): 6 to 13 s each on 16 vCPUs (AMD EPYC).", "r²SCAN+rVV10 relaxation of a slab in our DFT code, 3 runs (110 to 278 atoms): 109 to 1,853 s each on 16 vCPUs (AMD EPYC, Intel Xeon).", "r²SCAN+rVV10 single point of a slab in our DFT code, 3 runs (110 to 278 atoms): 48 to 371 s each on 16 vCPUs (AMD EPYC, Intel Xeon)."]}